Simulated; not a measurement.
{"series": "Thermal ALD from Ni(PF3)4 and AlH(CH3)2", "what_changes": "the film or its face", "about": "These values are gathered from the members' own records, and the series may have further members that aren't given here. A pair of members is compared in the methods that have both. The methods disagree on it if two put it in opposite orders, each by more than any stated margin, and it's otherwise too close to tell if one is within that margin. Signs are counted likewise. A percentage is null where the mean size is within the margin. Agreement between methods doesn't show that they're right.", "quantities": [{"quantity": "the width of the film's window of self-limited growth up to 400 °C, in K (25 for each temperature in it)", "methods_and_checks": ["Our own mean-field simulations of thermal ALD on one face of the film, every 25 °C from 50 to 650 °C, with rate constants from plane-wave DFT: rev-vdW-DF2's structures and vibrations, and each functional's single points. Doses are 10 Pa of the precursor for 2 s and 100 Pa of each co-reactant for 10 s. optB88-vdW is close kin to rev-vdW-DF2, and RPBE has no dispersion, which can give a molecule a false barrier to landing. The model has only the film's own surface and buries free carbon only where a quantity says so, so it can miss the decomposition that ends a real window. It assumes that by-products never return, so that an uphill cycle can run, that a dose of Si or B limits itself, and that just one layer of a compound film can react in a cycle, and mixes freely. It also assumes that H and a co-reactant's own species don't crowd the precursor's, though in DFT's layers they do. Many windows rest on that, so a note gives rev-vdW-DF2's value with shared crowding where it differs. Each cycle has its own list of steps, whose choice can change a carbon-bearing precursor's growth hundreds of times, and decide whether there is any. A full layer can jam, since a step's products need their whole size in it, which can give a false lack of growth. Growth can be very sensitive to those sizes: making one residue 7% smaller cut one cycle's a hundredfold, and giving fragments that differ only in H their own sizes, in place of one, moved some onsets by over 200 K, in several functionals alike. Growth counts as the film's where it's near its composition, the precursor doesn't go on depositing with its residues, and no one foreign solid stays favoured, with over one atom a nm² of its foreign elements on the face, through all the doses (in unlimited growth, the precursor's) of the last cycle, or of most of the last ones where they swing. One usually is after some dose, so a real film may be impure. Growth doesn't count as self-limited where a longer dose of the precursor, or of a co-reactant with Al or Zn, was found to raise the deposit steeply, to several layers. All four functionals put every checked deposition from a halide, a carbonyl or RuO4 too far uphill, by about half of its enthalpy's mean size, so a lack of growth, or etching, may be false even where they agree. This model missed our pass mark against published processes (70% of each outcome right, and temperatures within 50 K, better than guessing their median and 75% in order). So did an earlier version, whose cases guided its changes. It ran at its own doses, on flat faces, and is fitted to no case, but wasn't built blind to any. Growth counted, self-limited or not, at any temperature that the paper tried, unless one foreign solid stayed favoured. The figures are rev-vdW-DF2's. Its new cases are too few for a pass. Of 6 processes that grew the metal, it grew it in 3, but all of those are just old cases with one more dose. In 6 that grew an oxide or a nitride, it grew no metal, but nothing else either. For 7 precursors, its temperatures of decomposition were a mean 219 K from the published ones (42% of the absolute temperature; +162 K with its sign), or 120 K (23%; +40 K) if their carbon can become graphite, against 85 K for guessing their median. Many of the published ones are only upper bounds, and one is disputed. On the old cases, which are no test of the changes, it grew the metal in 19 of the 24 that did (RPBE in 4, and rev-vdW-DF2 in 2 if every adsorbate crowds every other), and wrongly in 3 of the 11 that didn't. It was off by 78 K (16%; +58 K) in 18 lowest reported temperatures of growth, against 47 K for guessing, and by 267 K (50%; +255 K) in 8 of decomposition, or 126 K (24%; +37 K) with graphite, against 86 K. Temperatures outside 50 to 650 °C count as those ends, and without graphite 9 of the 15 precursors didn't decompose below 650 °C. Most of the processes that grew the metal burn the ligands of Ru, Rh or Ir, and none confirms the model's growth from a chloride, or of a silicide or an aluminide. The model also missed our pass mark on published processes for Co, Cu, Ni, Pt, W and four nitrides, with no silicide or aluminide among them. They were listed beforehand, but the model was then changed after runs on closely related cycles, and a few weren't calculated. In rev-vdW-DF2 it grew the metal in 13 of 15 that did (7 if every adsorbate crowds every other, and 4 in RPBE), though two of those were only a Cu precursor's own decomposition. The count stayed at 13 until more of nitrogen's steps were added, which made it 14, but that came after these results had been seen, so the gain is no test. It grew the metal in just 2 of 12 more that had been set aside as poorer tests. It grew a conducting nitride in 2 of 10 that did, and only from 450 °C. Of 28 that gave an oxide, another nitride or nothing, it wrongly grew the conductor in 11 (4 with that crowding), and nothing in 14. With O₂ or O₃ as the only co-reactant, all 12 processes of Co, Cu, Ni and W really gave oxides, but it gave the metal in 7. It was off by a mean 122 K (23% of the absolute temperature; +89 K with its sign) in 11 lowest reported temperatures of growth, most of all on the nitrides, against 79 K for guessing their median. In 11 temperatures of decomposition, many only bounds and none on Cu or Ni, it was off by 264 K (51%; +264 K), or 135 K (26%; +84 K) with graphite, against 66 K. Those figures count as 650 °C the 2 that didn't grow below that, and the 7 that didn't decompose (1 with graphite)."], "members": [{"member": "NiAl(110)", "note": "Near or below the simulated amounts of Al(CH3)*, DFT's layers rebuild the face or react, so their saturation is unsure, and a real face may go on reacting.", "rev-vdW-DF2": 0.0, "r²SCAN+rVV10": 0.0, "optB88-vdW": 0.0, "RPBE": 0.0}, {"member": "Ni₂Al₃(10-11)", "note": "In rev-vdW-DF2, optB88-vdW and RPBE the equations couldn't be integrated at some temperatures up to 400 °C, which count as giving no growth.", "rev-vdW-DF2": 0.0, "r²SCAN+rVV10": 0.0, "optB88-vdW": 0.0, "RPBE": 0.0}], "agreement": {"margin": 25.0, "all methods but RPBE": {"on_each_member's_sign": {"agree": 0, "disagree": 0, "too_close_to_tell": 2}, "on_each_pair's_order": {"agree": 0, "disagree": 0, "too_close_to_tell": 1}}, "all methods": {"on_each_member's_sign": {"agree": 0, "disagree": 0, "too_close_to_tell": 2}, "on_each_pair's_order": {"agree": 0, "disagree": 0, "too_close_to_tell": 1}}, "r²SCAN+rVV10 against rev-vdW-DF2": {"on_each_member's_sign": {"agree": 0, "disagree": 0, "too_close_to_tell": 2}, "on_each_pair's_order": {"agree": 0, "disagree": 0, "too_close_to_tell": 1}, "mean_difference": 0.0, "mean_absolute_difference_as_percent_of_the_mean_size": null, "mean_absolute_difference_in_changes_between_members_as_percent_of_their_mean_size": null}, "optB88-vdW against rev-vdW-DF2": {"on_each_member's_sign": {"agree": 0, "disagree": 0, "too_close_to_tell": 2}, "on_each_pair's_order": {"agree": 0, "disagree": 0, "too_close_to_tell": 1}, "mean_difference": 0.0, "mean_absolute_difference_as_percent_of_the_mean_size": null, "mean_absolute_difference_in_changes_between_members_as_percent_of_their_mean_size": null}, "RPBE against rev-vdW-DF2": {"on_each_member's_sign": {"agree": 0, "disagree": 0, "too_close_to_tell": 2}, "on_each_pair's_order": {"agree": 0, "disagree": 0, "too_close_to_tell": 1}, "mean_difference": 0.0, "mean_absolute_difference_as_percent_of_the_mean_size": null, "mean_absolute_difference_in_changes_between_members_as_percent_of_their_mean_size": null}}}]}